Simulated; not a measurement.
{"series": "Local modes of Si_Hf–Zr_Hf in monoclinic HfO₂, by charge", "what_changes": "the charge", "about": "These values are gathered from the members' own records, and the series may have further members that aren't given here. A pair of members is compared in the methods that have both. The methods disagree on it if two put it in opposite orders, each by more than any stated margin, and it's otherwise too close to tell if one is within that margin. Signs are counted likewise. A percentage is null where the mean size is within the margin. Agreement between methods doesn't show that they're right.", "quantities": [{"quantity": "the harmonic wavenumber of the highest local vibrational mode of the defect's light atoms and their neighbours, in cm⁻¹", "methods_and_checks": ["Plane-wave PAW DFT in VASP, by finite displacements, in cells of 64 to 224 sites. Each method relaxes the defect itself, on one fixed lattice. A mode counts as local only outside the host's phonon bands, so a defect with none may still vibrate faster than one whose mode lies in a gap between them. Another method's value is for the mode that is highest in r²SCAN, though it may not be that method's own highest. It's r²SCAN's value times their ratio, which may be from a smaller cell or fewer k-points. A small v is a vacancy. For modes of heavier atoms, r²SCAN passed a check against 45 measured lines in semiconductors, with none in an oxide. It found no mode for one. Its harmonic values of the rest were 2.0% off on average and 9% at worst, and its changes between defects in one host were 8% off, with the right sign in 269 of the 270 that were over 3%. HSE06 was about 2% off, and PBEsol and RPBE 3 to 4% too low."], "members": [{"member": "-1", "note": "In r²SCAN it lies 7% above the host's phonon bands. The light atom with the largest share is Si (15%), which is nearest to O at 1.67 Å and O at 1.67 Å.", "r²SCAN": 876.0, "HSE06": 882.0, "PBEsol": 826.0, "RPBE": 838.0}, {"member": "0", "note": "In r²SCAN it lies 15% above the host's phonon bands. The light atom with the largest share is Si (17%), which is nearest to O at 1.64 Å and O at 1.66 Å. Its form may be metastable in r²SCAN.", "r²SCAN": 943.0, "HSE06": 944.0, "PBEsol": 905.0, "RPBE": 915.0}], "agreement": {"margin": 10.0, "all methods": {"on_each_member's_sign": {"agree": 2, "disagree": 0}, "on_each_pair's_order": {"agree": 1, "disagree": 0}}, "HSE06 against r²SCAN": {"on_each_member's_sign": {"agree": 2, "disagree": 0}, "on_each_pair's_order": {"agree": 1, "disagree": 0}, "mean_difference": 3.5, "mean_absolute_difference_as_percent_of_the_mean_size": 0.4, "mean_absolute_difference_in_changes_between_members_as_percent_of_their_mean_size": 7.5}, "PBEsol against r²SCAN": {"on_each_member's_sign": {"agree": 2, "disagree": 0}, "on_each_pair's_order": {"agree": 1, "disagree": 0}, "mean_difference": -44.0, "mean_absolute_difference_as_percent_of_the_mean_size": 4.8, "mean_absolute_difference_in_changes_between_members_as_percent_of_their_mean_size": 17.9}, "RPBE against r²SCAN": {"on_each_member's_sign": {"agree": 2, "disagree": 0}, "on_each_pair's_order": {"agree": 1, "disagree": 0}, "mean_difference": -33.0, "mean_absolute_difference_as_percent_of_the_mean_size": 3.6, "mean_absolute_difference_in_changes_between_members_as_percent_of_their_mean_size": 14.9}}}]}